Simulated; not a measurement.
{"series": "Single impacts of H on bare TiN(100), along the normal, aimed at a point 0.1 Å from the highest Ti atom", "what_changes": "the impact's energy", "about": "These values are gathered from the members' own records, and the series may have further members that aren't given here. A pair of members is compared in the methods that have both. The methods disagree on it if two put it in opposite orders, each by more than any stated margin, and it's otherwise too close to tell if one is within that margin. Signs are counted likewise. A percentage is null where the mean size is within the margin. Agreement between methods doesn't show that they're right.", "quantities": [{"quantity": "the share of its energy that the projectile takes away, in %", "methods_and_checks": ["Each value is from one trajectory of a neutral atom into a slab at rest, by Born–Oppenheimer dynamics in VASP in the functional that is named. It hasn't been checked against measurements. The periodic cells are small, which can change what leaves and the damage. Such cells were tested against much larger ones with Ar, on a learned potential. Where either cell lost an atom off its top, both lost as many in about 70%. The counts of broken bonds differed by 28% of their mean. Bonds are judged by distance."], "members": [{"member": "5 eV", "note": "In r²SCAN: The H is reflected, and keeps 4.67 eV (93.5% of its energy). Nothing else leaves within 75 fs. No bond is left broken or new. The share leaves out the H's loss to the metal's electrons, which may well be the larger. Its own record lists a doubt.", "r²SCAN": 93.5}, {"member": "25 eV", "note": "In r²SCAN: The H is reflected, and keeps 23.46 eV (93.8% of its energy). Nothing else leaves within 73 fs. No bond is left broken or new. The share leaves out the H's loss to the metal's electrons, which may well be the larger. Its own record lists a doubt.", "r²SCAN": 93.8}]}, {"quantity": "the projectile's greatest depth beneath the host's highest atom, in Å", "methods_and_checks": ["Each value is from one trajectory of a neutral atom into a slab at rest, by Born–Oppenheimer dynamics in VASP in the functional that is named. It hasn't been checked against measurements."], "members": [{"member": "5 eV", "note": "Its own record lists a doubt.", "r²SCAN": -0.86}, {"member": "25 eV", "note": "Its own record lists a doubt.", "r²SCAN": -0.53}]}, {"quantity": "the greatest kinetic energy of any of the slab's atoms, in eV", "methods_and_checks": ["Each value is from one trajectory of a neutral atom into a slab at rest, by Born–Oppenheimer dynamics in VASP in the functional that is named. It hasn't been checked against measurements."], "members": [{"member": "5 eV", "note": "Its own record lists a doubt.", "r²SCAN": 0.19}, {"member": "25 eV", "note": "Its own record lists a doubt.", "r²SCAN": 1.6}]}, {"quantity": "the potential energy at the step with the greatest force on the projectile, in eV", "methods_and_checks": ["Single points in VASP on structures from one r²SCAN trajectory for each member, counted from the slab at rest and the projectile far away. All the methods share those structures, and what an impact leaves is partly chance, so their agreement doesn't make a jump between members a trend. No such energy has been checked against a measurement."], "members": [{"member": "5 eV", "note": "Its own record lists a doubt.", "r²SCAN": 4.87, "r²SCAN+rVV10": 4.86, "PBEsol": 4.9, "RPBE": 5.17}, {"member": "25 eV", "note": "Its own record lists a doubt.", "r²SCAN": 24.36, "r²SCAN+rVV10": 24.34, "PBEsol": 24.25, "RPBE": 24.57}], "agreement": {"margin": 0.2, "all methods": {"on_each_member's_sign": {"agree": 2, "disagree": 0}, "on_each_pair's_order": {"agree": 1, "disagree": 0}}, "r²SCAN+rVV10 against r²SCAN": {"on_each_member's_sign": {"agree": 2, "disagree": 0}, "on_each_pair's_order": {"agree": 1, "disagree": 0}, "mean_difference": -0.015, "mean_absolute_difference_as_percent_of_the_mean_size": 0.1, "mean_absolute_difference_in_changes_between_members_as_percent_of_their_mean_size": 0.1}, "PBEsol against r²SCAN": {"on_each_member's_sign": {"agree": 2, "disagree": 0}, "on_each_pair's_order": {"agree": 1, "disagree": 0}, "mean_difference": -0.04, "mean_absolute_difference_as_percent_of_the_mean_size": 0.5, "mean_absolute_difference_in_changes_between_members_as_percent_of_their_mean_size": 0.7}, "RPBE against r²SCAN": {"on_each_member's_sign": {"agree": 2, "disagree": 0}, "on_each_pair's_order": {"agree": 1, "disagree": 0}, "mean_difference": 0.255, "mean_absolute_difference_as_percent_of_the_mean_size": 1.7, "mean_absolute_difference_in_changes_between_members_as_percent_of_their_mean_size": 0.5}}}]}